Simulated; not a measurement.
{"formula": "Zr5S8", "space_group": "R-3m", "property": "plasma frequency and Fermi velocity", "method": {"name": "r²SCAN", "program": "The DFT code and BoltzTraP2 26.3.1", "known_error": "In our tests on 28 metals, its plasma frequencies missed the measured ones by 13% in the median and were mostly too high, most of all in the magnets Fe and FeSn, at 1.7 and 2.6 times the measured."}, "notes": ["BoltzTraP2 interpolated the bands from 580 irreducible k-points. The sums over the Fermi surface are at 300 K, without spin–orbit coupling. The plasma frequency is Drude's, unscreened. All electrons are taken to have one mean free path λ, which isn't calculated. Correlations that make electrons heavier are left out."], "caution": "The crystal's structure or ground state is in some doubt; see the notes after the results.", "structure": {"cell": {"a": 7.28, "c": 17.972}, "sites": [["Zr", "3a", 0, 0, 0], ["Zr", "3b", 0, 0, 0.5], ["Zr", "9d", 0.5, 0, 0.5], ["S", "6c", 0, 0, 0.2473], ["S", "18h", 0.1649, 0.8351, 0.5854]], "relaxed_in": "r²SCAN", "starting_structure": "a guess, made by putting other elements into another crystal's structure, and relaxing or resizing it with learned potentials"}, "values": {"plasma_frequency_eV": 3.66, "rms_fermi_velocity_1e5_m_per_s": 5.87, "resistivity_times_mean_free_path_1e-16_ohm_m2": 22.8, "lowest_plasma_frequency_eV": 3.47, "highest_plasma_frequency_eV": 3.75, "resistivity_times_mean_free_path_along_best_axis_1e-16_ohm_m2": 21.7, "resistivity_times_mean_free_path_along_worst_axis_1e-16_ohm_m2": 25.4}, "ground_state": {"method": "r²SCAN", "program": "dft", "energy_above_hull_meV_per_atom": 0, "magnetic_order": "none"}, "notes_on_the_results": {"notes": ["The plasma frequency is 3.75 eV in the ab plane and 3.47 along c, with a root mean square of 3.66.", "The resistivity times λ is 21.7 × 10⁻¹⁶ Ω m² in the ab plane and 25.4 along c, with a harmonic mean of 22.8.", "The remaining notes are on the crystal's structure and ground state.", "Learned potentials relaxed some other structures of this formula and put them higher, and DFT didn't calculate them, so one may still be lower."]}, "run_times": {"this_property": ["r²SCAN single point with band energies, 7 runs (13 atoms, 6×6×6 k-mesh): from 9 s (bands at 85 k-points) to 28 s (bands at 40 k-points) on 16 vCPUs (AMD EPYC), summing to 1.7 min.", "BoltzTraP2, band interpolation and Boltzmann transport, 4 runs (13 atoms, 5 bands): from 2 s (231 irreducible k-points) to 3 s (580 irreducible k-points) on 4 vCPUs (AMD EPYC), summing to 11 s.", "Together these used 28 vCPU-minutes."]}}